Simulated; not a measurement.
{"material": "Fm-3m TaN(100) on Fm-3m AgCl(100)", "family": "metals on semiconductors and insulators", "design": {"substrate": "AgCl", "film": "TaN Fm-3m", "fit": 1}, "method": "One abrupt interface between two stoichiometric slabs in vacuum, at 0 K, with the film strained to the substrate. Indices are on the axes of each space group's standard setting. Each crystal was relaxed beforehand in r²SCAN+rVV10 in VASP. The learned potential PET-MAD ranked its faces and endings, and with D3 chose the arrangement, and but for magnetic metals and some other magnets set the film's thinning and inner displacements and each slab's far face, which DFT holds as they are. r²SCAN+rVV10 in our DFT code (PAW, 480 eV, dipole correction) relaxed up to 6 Å on each side of the interface, and the same atoms of each slab alone, for up to three pairs of endings. The values are those of the pair with the highest work of separation less the cost of its two cuts, which is the potential's less what the bare slabs gain in DFT. Band edges are those of the unstrained bulk crystals in HSE06, plus any spin–orbit shift from r²SCAN in VASP, lined up by the atoms' potentials in each slab's middle, and followed to the interface along any field there.", "check_against_measurements": {"summary": "The barriers were compared with published measurements on 249 pairs, whatever face was measured and with a pair's two barriers related by its measured gap, and were 0.45 eV off for electrons and 0.53 for holes (root mean square), with the largest misses on wide gaps. Their differences between two substrates under one metal beat predicting none, though for electrons only narrowly without the gaps of over 5 eV, but those between two metals on one substrate didn't: they were 0.44 eV off against 0.38, though 70% of those measured at 0.2 eV or more had the right sign. The works were compared with those of 62 pairs, mostly from liquid drops on ceramics or glass and then raised by 28% (the median by which the solid metals' calculated surface energies exceed their liquids' measured surface tensions), and were 0.76 J/m² too high on average, most of all on nitrides, SiC and diamond, and their differences were worse than predicting none (1.04 against 0.54 J/m²). The dipole is unchecked. Where two metals' barriers were calculated to differ by 0.65 eV or more, the measured difference was typically a third of that, so a ranking of metals is the calculation's, and may not hold in real contacts. The 25 electron barriers that were calculated at 0.6 eV or less, with 1.5 eV or more for holes, were 0.5 eV too low on average. About a fifth of the library was added after this comparison: most of its magnets, ordered alloys and semimetals, every crystal of over 24 atoms, and those with Pr, Nd or a noble gas. Eleven electron barriers with those metals, seven of them Cr's, were then 0.77 eV off, or 0.43 without Cr on BN, which was 2.2 eV too low. Three more were stopped unfinished.", "properties": {"electron barrier": {"bar": "missed, with an error in a change of substrate of 0.63 eV, against a bar of 0.40 and 1.31 for predicting no change", "least_change_taken_as_resolved": "0.65 eV"}, "hole barrier": {"bar": "missed, with an error in a change of substrate of 0.80 eV, against a bar of 0.40 and 1.71 for predicting no change", "least_change_taken_as_resolved": "0.8 eV"}}, "failed": {"a barrier's change between two metals on one substrate": "an error of 0.44 eV, against a bar of 0.40 and 0.38 for predicting no change", "work of separation": "an error in a change of 1.04 J/m², against a bar of 0.45 and 0.54 for predicting no change"}}, "known_limit": "Against measurements of liquid metals on crystals with a gap, this method's works of separation did worse than predicting no change. They are those of ideal, clean faces, and can be many times the measured ones, above all on diamond, SiC and nitrides. Our DFT code often warns that a k-mesh, which is shifted off Γ, lacks the crystal's symmetry. For 107 bulk crystals with that warning, the HSE06 gaps were within 0.1 eV of VASP's. Its effect on the slabs is untested.", "warnings": ["Nothing tests how far the two crystals would react in time, or whether this interface could be grown. Other faces, endings or oxygen contents can give very different values."], "caution": "Some of these results are doubtful; see the notes after them.", "substrate": {"formula": "AgCl", "space_group": "Fm-3m", "lattice_lengths_A": [5.502, 5.502, 5.502], "face": "(100)", "cells_in_the_ending": 1, "outer_planes_before_relaxing": "AgCl, AgCl at 2.8 Å", "on_the_relaxed_bare_face": "each element's outermost atom lies at a depth of 0.0 Å for Cl and 0.3 Å for Ag", "hse06_gap_eV": 2.36, "r2scan_rvv10_gap_without_spin_orbit_coupling_eV": 1.42, "spin_orbit_coupling_included": true, "bare_ionisation_energy_eV": 6.32, "bare_electron_affinity_eV": 3.96}, "film": {"formula": "TaN", "space_group": "Fm-3m", "lattice_lengths_A": [4.389, 4.389, 4.389], "face": "(100)", "cells_in_the_ending": 1, "outer_planes_before_relaxing": "TaN, TaN at 2.2 Å", "on_the_relaxed_bare_face": "each element's outermost atom lies at a depth of 0.0 Å for N and 0.4 Å for Ta", "note": "The lattice lengths are the unstrained crystal's, and the bare levels the strained film's.", "bare_work_function_eV": 3.1}, "fit": "8 cells of TaN(100) on 5 of AgCl(100), with [010] along [01-3], in 75.7 Å² and 176 atoms; the film is strained by −0.9% and −0.9% in the plane and +0.7% along its normal", "values": {"electron_barrier_eV": 0.9, "hole_barrier_eV": 1.46, "work_of_separation_J_per_m2": 1.41, "shortest_distance_across_A": 2.5, "interface_dipole_eV": -1.76}, "standard_errors": {}, "definitions": {"electron_barrier_eV": "The substrate's conduction edge less the Fermi level.", "hole_barrier_eV": "The Fermi level less the substrate's valence edge.", "work_of_separation_J_per_m2": "The energy to part the interface into two relaxed slabs, with the film still strained.", "shortest_distance_across_A": "The shortest distance between an atom of the substrate and one of the film.", "interface_dipole_eV": "How far joining raises the film's levels against the substrate's, from where a common vacuum level puts them."}, "search": ["the learned potential PET-MAD, with D3's dispersion, relaxed 32 placings, and has a work of separation of 1.26 J/m² for this one", "AgCl ends, before relaxing and in one cell of its face, in AgCl, AgCl at 2.8 Å", "TaN ends, before relaxing and in one cell of its face, in TaN, TaN at 2.2 Å"], "other_endings": [], "bonding": "shortest distance across 2.50 Å (Ta–Cl, the film's atom first); contacts within 1.17 times their covalent radii and 0.7 Å of both atoms' shortest: Ta–Cl 6.6 per nm² at 2.50–2.52 Å, Ta–Ag 4.0 per nm² at 3.08–3.67 Å", "structure": {"cell_A": [[3.891, 7.781, 0.0], [-7.781, 3.891, 0.0], [0.0, 0.0, 48.0]], "symbols": "Ag Cl Ag Cl Ag Cl Ag Cl Ag Cl Ag Cl Ag Cl Ag Cl Ag Cl Ag Cl Ag Cl Ag Cl Ag Cl Ag Cl Ag Cl Ag Cl Ag Cl Ag Cl Ag Cl Ag Cl Ag Cl Ag Cl Ag Cl Ag Cl Ag Cl Ag Cl Ag Cl Ag Cl Ag Cl Ag Cl Ag Cl Ag Cl Ag Cl Ag Cl Ag Cl Ag Cl Ag Cl Ag Cl Ag Cl Ag Cl Ta N Ta N Ta N Ta N Ta N Ta N Ta N Ta N Ta N Ta N Ta N Ta N Ta N Ta N Ta N Ta N Ta N Ta N Ta N Ta N Ta N Ta N Ta N Ta N Ta N Ta N Ta N Ta N Ta N Ta N Ta N Ta N Ta N Ta N Ta N Ta N Ta N Ta N Ta N Ta N Ta N Ta N Ta N Ta N Ta N Ta N Ta N Ta N", "substrate_atoms": 80, "positions_from_the_learned_potential_A": [[-1.94, 5.86, 7.32], [-3.88, 3.92, 7.11], [-3.87, 3.91, 9.89], [-1.92, 5.86, 10.02], [-1.95, 5.84, 12.74], [-3.89, 3.89, 12.74], [-3.89, 3.89, 15.49], [-1.95, 5.84, 15.49], [-1.95, 5.84, 18.24], [-3.89, 3.89, 18.24], [-3.89, 3.89, 20.99], [-1.95, 5.84, 20.99], [-2.35, 6.31, 24.03], [-3.9, 3.89, 24.1], [-3.97, 3.76, 26.69], [-1.42, 4.75, 27.12], [-1.94, 9.75, 7.32], [-3.88, 7.81, 7.11], [-3.87, 7.8, 9.89], [-1.92, 9.75, 10.02], [-1.95, 9.73, 12.74], [-3.89, 7.78, 12.74], [-3.89, 7.78, 15.49], [-1.95, 9.73, 15.49], [-1.95, 9.73, 18.24], [-3.89, 7.78, 18.24], [-3.89, 7.78, 20.99], [-1.95, 9.73, 20.99], [-1.63, 9.09, 24.05], [-4.74, 7.41, 23.67], [-3.23, 8.1, 26.04], [-2.67, 10.6, 27.1], [-5.83, 5.86, 7.32], [0.01, 0.03, 7.11], [-7.76, 3.91, 9.89], [-5.81, 5.86, 10.02], [-5.84, 5.84, 12.74], [0.0, 0.0, 12.74], [0.0, 0.0, 15.49], [-5.84, 5.84, 15.49], [-5.84, 5.84, 18.24], [0.0, 0.0, 18.24], [0.0, 0.0, 20.99], [-5.84, 5.84, 20.99], [-6.38, 5.45, 24.09], [-3.48, 10.84, 23.69], [-0.39, 0.71, 26.12], [-4.85, 6.36, 27.12], [1.95, 5.86, 7.32], [0.01, 3.92, 7.11], [0.02, 3.91, 9.89], [1.97, 5.86, 10.02], [1.95, 5.84, 12.74], [0.0, 3.89, 12.74], [0.0, 3.89, 15.49], [1.95, 5.84, 15.49], [1.95, 5.84, 18.24], [0.0, 3.89, 18.24], [0.0, 3.89, 20.99], [1.95, 5.84, 20.99], [1.94, 5.87, 23.84], [-0.38, 4.68, 23.66], [0.45, 3.24, 26.05], [1.82, 5.71, 26.99], [-1.94, 1.97, 7.32], [0.01, 7.81, 7.11], [0.02, 7.8, 9.89], [-1.92, 1.97, 10.02], [-1.95, 1.95, 12.74], [0.0, 7.78, 12.74], [0.0, 7.78, 15.49], [-1.95, 1.95, 15.49], [-1.95, 1.95, 18.24], [0.0, 7.78, 18.24], [0.0, 7.78, 20.99], [-1.95, 1.95, 20.99], [-1.39, 2.3, 24.12], [0.8, 8.2, 23.67], [-0.7, 7.24, 26.02], [0.91, 9.0, 27.11], [-3.99, 8.66, 40.52], [1.84, 5.74, 40.89], [1.86, 5.76, 38.59], [-3.97, 8.68, 38.33], [-4.01, 8.66, 36.1], [1.81, 5.75, 36.34], [1.92, 5.72, 34.11], [-3.91, 8.63, 33.83], [-3.94, 8.64, 31.61], [1.92, 5.71, 31.85], [1.82, 5.74, 29.5], [-3.99, 8.65, 29.39], [-5.94, 4.77, 40.52], [-0.1, 1.85, 40.89], [-0.08, 1.87, 38.59], [-5.92, 4.79, 38.33], [-5.96, 4.77, 36.1], [-0.13, 1.86, 36.34], [-0.02, 1.82, 34.12], [-5.85, 4.73, 33.85], [-5.87, 4.74, 31.64], [-0.02, 1.82, 31.86], [-0.08, 1.86, 29.65], [-5.95, 4.77, 29.43], [-3.02, 5.74, 40.52], [-4.97, 6.71, 40.89], [-4.94, 6.73, 38.59], [-3.0, 5.76, 38.33], [-3.04, 5.75, 36.1], [-4.99, 6.72, 36.34], [-5.06, 6.77, 34.11], [-3.12, 5.8, 33.86], [-3.11, 5.79, 31.65], [-5.07, 6.78, 31.88], [-4.96, 6.68, 29.58], [-3.0, 5.74, 29.48], [-0.1, 6.71, 40.52], [-2.05, 7.69, 40.89], [-2.03, 7.7, 38.59], [-0.08, 6.73, 38.33], [-0.12, 6.72, 36.1], [-2.08, 7.69, 36.34], [-1.97, 7.66, 34.12], [-0.01, 6.68, 33.82], [-0.02, 6.68, 31.59], [-1.97, 7.65, 31.87], [-2.03, 7.7, 29.66], [-0.11, 6.75, 29.35], [-1.08, 9.63, 40.52], [-3.02, 10.6, 40.89], [-3.0, 10.62, 38.59], [-1.05, 9.65, 38.33], [-1.1, 9.64, 36.1], [-3.05, 10.61, 36.34], [-3.11, 10.65, 34.11], [-1.17, 9.69, 33.85], [-1.16, 9.68, 31.64], [-3.12, 10.66, 31.87], [-2.98, 10.59, 29.58], [-1.03, 9.62, 29.44], [-2.05, 2.82, 40.52], [-3.99, 3.8, 40.89], [-3.97, 3.81, 38.59], [-2.03, 2.84, 38.33], [-2.07, 2.83, 36.1], [-4.02, 3.8, 36.34], [-3.91, 3.77, 34.12], [-1.95, 2.79, 33.85], [-1.97, 2.79, 31.64], [-3.91, 3.76, 31.9], [-4.02, 3.79, 29.68], [-2.05, 2.86, 29.47], [0.87, 3.79, 40.52], [-1.07, 4.77, 40.89], [-1.05, 4.79, 38.59], [0.89, 3.82, 38.33], [0.85, 3.8, 36.1], [-1.1, 4.77, 36.34], [-1.15, 4.82, 34.11], [0.77, 3.86, 33.82], [0.8, 3.85, 31.59], [-1.17, 4.82, 31.87], [-1.07, 4.79, 29.57], [0.88, 3.78, 29.35], [2.82, 7.68, 40.52], [0.87, 8.66, 40.89], [0.89, 8.68, 38.59], [2.84, 7.71, 38.33], [2.79, 7.69, 36.1], [0.84, 8.66, 36.34], [0.79, 8.7, 34.11], [2.72, 7.75, 33.83], [2.73, 7.72, 31.6], [0.77, 8.71, 31.87], [0.9, 8.68, 29.58], [2.86, 7.68, 29.38]], "relaxed_positions_A": [[-1.94, 5.86, 7.32], [-3.88, 3.92, 7.11], [-3.87, 3.91, 9.89], [-1.92, 5.86, 10.02], [-1.95, 5.84, 12.74], [-3.89, 3.89, 12.74], [-3.89, 3.89, 15.49], [-1.95, 5.84, 15.49], [-1.95, 5.84, 18.24], [-3.89, 3.89, 18.24], [-3.89, 3.89, 20.99], [-1.95, 5.84, 20.99], [-2.32, 6.35, 23.79], [-3.9, 3.9, 23.84], [-3.97, 3.75, 26.41], [-1.46, 4.71, 26.87], [-1.94, 9.75, 7.32], [-3.88, 7.81, 7.11], [-3.87, 7.8, 9.89], [-1.92, 9.75, 10.02], [-1.95, 9.73, 12.74], [-3.89, 7.78, 12.74], [-3.89, 7.78, 15.49], [-1.95, 9.73, 15.49], [-1.95, 9.73, 18.24], [-3.89, 7.78, 18.24], [-3.89, 7.78, 20.99], [-1.95, 9.73, 20.99], [-1.67, 9.11, 23.82], [-4.68, 7.44, 23.69], [-3.22, 8.17, 25.96], [-2.61, 10.67, 26.87], [-5.83, 5.86, 7.32], [0.01, 0.03, 7.11], [-7.76, 3.91, 9.89], [-5.81, 5.86, 10.02], [-5.84, 5.84, 12.74], [0.0, 0.0, 12.74], [0.0, 0.0, 15.49], [-5.84, 5.84, 15.49], [-5.84, 5.84, 18.24], [0.0, 0.0, 18.24], [0.0, 0.0, 20.99], [-5.84, 5.84, 20.99], [-6.4, 5.5, 23.81], [-3.53, 10.9, 23.67], [-0.45, 0.71, 25.95], [-4.81, 6.3, 26.89], [1.95, 5.86, 7.32], [0.01, 3.92, 7.11], [0.02, 3.91, 9.89], [1.97, 5.86, 10.02], [1.95, 5.84, 12.74], [0.0, 3.89, 12.74], [0.0, 3.89, 15.49], [1.95, 5.84, 15.49], [1.95, 5.84, 18.24], [0.0, 3.89, 18.24], [0.0, 3.89, 20.99], [1.95, 5.84, 20.99], [1.93, 5.88, 23.8], [-0.37, 4.66, 23.66], [0.5, 3.22, 25.91], [1.84, 5.74, 26.73], [-1.94, 1.97, 7.32], [0.01, 7.81, 7.11], [0.02, 7.8, 9.89], [-1.92, 1.97, 10.02], [-1.95, 1.95, 12.74], [0.0, 7.78, 12.74], [0.0, 7.78, 15.49], [-1.95, 1.95, 15.49], [-1.95, 1.95, 18.24], [0.0, 7.78, 18.24], [0.0, 7.78, 20.99], [-1.95, 1.95, 20.99], [-1.38, 2.27, 23.83], [0.73, 8.17, 23.66], [-0.72, 7.21, 25.91], [0.93, 9.03, 26.87], [-4.04, 8.64, 40.26], [1.8, 5.73, 40.62], [1.82, 5.74, 38.33], [-4.02, 8.66, 38.07], [-4.06, 8.65, 35.84], [1.77, 5.73, 36.07], [1.91, 5.72, 33.86], [-3.92, 8.64, 33.58], [-3.95, 8.63, 31.32], [1.9, 5.72, 31.6], [1.83, 5.73, 29.25], [-3.99, 8.67, 29.07], [-5.98, 4.75, 40.26], [-0.15, 1.83, 40.62], [-0.13, 1.85, 38.33], [-5.96, 4.77, 38.07], [-6.01, 4.76, 35.84], [-0.18, 1.84, 36.07], [-0.0, 1.82, 33.88], [-5.84, 4.73, 33.63], [-5.84, 4.73, 31.42], [0.01, 1.81, 31.59], [-0.09, 1.9, 29.41], [-5.98, 4.79, 29.24], [-3.07, 5.72, 40.26], [-5.01, 6.7, 40.62], [-4.99, 6.72, 38.33], [-3.04, 5.75, 38.07], [-3.09, 5.73, 35.84], [-5.04, 6.7, 36.07], [-5.03, 6.77, 33.84], [-3.07, 5.78, 33.65], [-3.12, 5.8, 31.46], [-5.06, 6.77, 31.62], [-4.96, 6.74, 29.36], [-2.99, 5.73, 29.33], [-0.15, 6.7, 40.26], [-2.09, 7.67, 40.62], [-2.07, 7.69, 38.33], [-0.13, 6.72, 38.07], [-0.17, 6.7, 35.84], [-2.12, 7.68, 36.07], [-1.95, 7.66, 33.87], [-0.03, 6.7, 33.55], [-0.01, 6.69, 31.3], [-1.98, 7.66, 31.58], [-2.07, 7.75, 29.41], [-0.14, 6.75, 29.07], [-1.12, 9.61, 40.26], [-3.07, 10.59, 40.62], [-3.04, 10.61, 38.33], [-1.1, 9.64, 38.07], [-1.14, 9.62, 35.84], [-3.09, 10.59, 36.07], [-3.09, 10.65, 33.84], [-1.13, 9.67, 33.62], [-1.18, 9.69, 31.4], [-3.12, 10.66, 31.61], [-3.01, 10.58, 29.36], [-1.02, 9.62, 29.22], [-2.09, 2.81, 40.26], [-4.04, 3.78, 40.62], [-4.02, 3.8, 38.33], [-2.07, 2.83, 38.07], [-2.11, 2.81, 35.84], [-4.07, 3.78, 36.07], [-3.89, 3.75, 33.88], [-1.95, 2.79, 33.63], [-1.94, 2.74, 31.44], [-3.88, 3.74, 31.64], [-4.08, 3.82, 29.49], [-2.1, 2.88, 29.31], [0.82, 3.78, 40.26], [-1.12, 4.75, 40.62], [-1.1, 4.77, 38.33], [0.85, 3.8, 38.07], [0.8, 3.79, 35.84], [-1.15, 4.76, 36.07], [-1.1, 4.82, 33.84], [0.82, 3.84, 33.56], [0.81, 3.85, 31.29], [-1.15, 4.81, 31.57], [-1.01, 4.79, 29.33], [0.88, 3.78, 29.02], [2.77, 7.67, 40.26], [0.83, 8.64, 40.62], [0.85, 8.66, 38.33], [2.79, 7.69, 38.07], [2.75, 7.68, 35.84], [0.8, 8.65, 36.07], [0.82, 8.68, 33.85], [2.77, 7.73, 33.58], [2.72, 7.74, 31.32], [0.77, 8.7, 31.6], [0.92, 8.63, 29.35], [2.86, 7.69, 29.11]], "largest_force_eV_per_A": 0.072}, "notes_on_the_results": {"warnings": ["The joined cell has rearranged, moving an atom of Cl in AgCl by 1.3 Å, and another search could end elsewhere."]}, "run_times": ["structure search with the learned potential PET-MAD and D3 (176 atoms): 318 s on 16 vCPUs (AMD EPYC).", "r²SCAN+rVV10 potentials and edges of a bulk crystal in our DFT code (2 atoms): 7 s on 16 vCPUs (Intel Xeon).", "HSE06 band edges of a bulk crystal in our DFT code (2 atoms): 9 s on 16 vCPUs (Intel Xeon).", "r²SCAN+rVV10 relaxation of a slab in our DFT code, 3 runs (80 to 176 atoms): 119 to 1,920 s each on 16 vCPUs (Intel Xeon).", "r²SCAN+rVV10 single point of a slab in our DFT code (176 atoms): 511 s on 60 vCPUs (Intel Xeon).", "r²SCAN+rVV10 single point of a slab in our DFT code, 2 runs (80 to 96 atoms): 124 to 210 s each on 16 vCPUs (Intel Xeon)."]}